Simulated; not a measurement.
{"formula": "Ni6Ge5", "space_group": "C2/m", "property": "Bader charges", "method": {"name": "r²SCAN, with Bader's analysis of the density", "program": "our DFT code", "known_error": "In our tests on over 100 crystals, our DFT code's and VASP's mean charges of an element differed by 0.01 e in the median, and by about 0.3 e at most, in perchlorates, where our DFT code's match a calculation with all the electrons."}, "notes": ["Sites are numbered by element in the order of the structure's list, and are given only where an element's atoms differ by 0.05 e or more.", "A Bader charge is not an oxidation state: in a salt it's usually smaller, and in an alloy it also counts how the atoms share the space.", "Our own script averages the atoms' charges, and gives any maximum of the density on a bond between two like atoms of a non-metal or metalloid to those atoms.", "Electrons between the atoms, as in an electride, count as an atom's unless the density has a maximum there."], "values": {"mean_charges_e": {"Ni": -0.12, "Ge": 0.14}, "charges_of_unlike_sites_e": {"Ni1": -0.13, "Ni2": -0.14, "Ni3": -0.15, "Ni4": -0.19, "Ni5": -0.04, "Ge1": 0.16, "Ge2": 0.1, "Ge3": 0.12, "Ge4": 0.16}, "mean_basin_volumes_Å3": {"Ni": 11.3, "Ge": 14.3}}, "structure": {"cell": {"a": 10.048, "b": 7.65, "c": 7.499, "beta": 105.35}, "sites": [["Ni", "4e", 0.25, 0.25, 0], ["Ni", "4g", 0, 0.2479, 0], ["Ni", "4i", 0.1061, 0, 0.4551], ["Ni", "4i", 0.4736, 0, 0.248], ["Ni", "8j", 0.196, 0.2739, 0.321], ["Ge", "4i", 0.1403, 0, 0.1251], ["Ge", "4i", 0.3478, 0, 0.9062], ["Ge", "4i", 0.3426, 0, 0.4709], ["Ge", "8j", 0.0688, 0.2014, 0.7085]], "relaxed_in": "r²SCAN", "starting_structure": "a guess, made by putting other elements into another crystal's structure, and relaxing or resizing it with learned potentials"}, "ground_state": {"method": "r²SCAN", "program": "our DFT code", "energy_above_hull_meV_per_atom": 69, "magnetic_order": "none"}, "run_times": {"this_property": ["Our DFT code, r²SCAN single point with Bader charges (22 atoms, 384 k-points): 89 s on 16 vCPUs (AMD EPYC)."]}}